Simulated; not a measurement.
{"property": "segregation of a dopant, solute or vacancy to a planar fault", "host": "RhAl", "host_structure": "B2", "fault": "antiphase boundary on (1 1 0), with a shift of 1/2[1 -1 1]", "guest": "Nb on a site of Al", "series": ["Guests on sites of Al at the antiphase boundary on (1 1 0), with a shift of 1/2[1 -1 1] in B2 RhAl"], "definition": "A segregation energy is that of the cell with the guest at a site, less that with it at the reference, 11.6 Å from the fault's middle. A negative one means that the fault binds the guest. As the clean fault relaxed, its two sides moved 0.8 Å sideways from the ideal structure's.", "method": "r²SCAN, with plane waves and PAW, in a fixed periodic cell of 132 sites, in which the faults lie 23 Å apart and the guest 8.4 Å from its images. The learned potential PET-MAD, which knows no charge, relaxed 15 starts, with the guest or its neighbours pushed off each site. r²SCAN relaxed every atom, from each ideal site, keeping each start's symmetry. The plane waves faded out smoothly about a cutoff of 450 eV, with Gaussian smearing of 0.2 eV, and energies are taken to zero width. It was relaxed on 3×3×1 k-points, and its energy is on 9×8×2. The DFT code's search for lower electronic states ran on each final structure, on the coarser mesh, and included magnetic ones. PBEsol and RPBE repeated the main sites as single points on r²SCAN's structures, at 360 and 360 eV. The structures were scaled by 0.998 for PBEsol and 1.014 for RPBE, which brings the pure host to that functional's own volume. There is no spin–orbit coupling, and no vibration or temperature. Neighbours are listed out to 3.15 Å, or to 1.22 times the nearest one's distance if that is more.", "known_errors": "These segregation energies haven't been checked against measurements. Wider or longer cells, or denser k-meshes, moved the energies of ten substitutional solutes in nonmagnetic elemental metals by 0.005 eV (5%) on average, and at most by 0.02. Larger cells weren't tried in compounds. A search with three times the starts and no symmetry changed one of 13 cases drawn at random, none of them an interstitial, by over 0.01 eV. That was Ni in TiN, by 0.06, which can leave its site in several directions. A metal's expansion is an estimate, corrected by the finer mesh's stress and a guessed stiffness, and can differ by 0.05 Å from its relaxed structure's.", "segregation_energy_on_the_site_nearest_the_fault's_middle_eV": {"r2SCAN": -1.022, "PBEsol": -0.924, "RPBE": -0.852}, "agreement": "The methods agree on the sign. They span 0.17, or 18% of their mean size.", "sites": [{"height_ang": 1.07, "segregation_energy_eV": {"r2SCAN": -1.022, "PBEsol": -0.924, "RPBE": -0.852}, "r2SCAN": {"without_the_guest": {"neighbours_ang": "1 Rh at 2.560, 2 Rh at 2.568, 2 Rh at 2.594, 2 Rh at 2.648, 2 Al at 2.847, 1 Al at 2.946, 2 Al at 2.979, 1 Al at 3.026", "bader_charge_e": 2.0}, "neighbours_ang": "1 Rh at 2.534, 2 Rh at 2.564, 2 Rh at 2.636, 2 Rh at 2.702, 2 Al at 2.881, 1 Al at 3.001, 1 Al at 3.009, 1 Al at 3.038, 1 Al at 3.067", "move_off_the_site_ang": 0.07, "bader_charge_e": 1.38, "segregation_on_the_coarser_mesh_eV": -1.042}}, {"height_ang": 3.18, "segregation_energy_eV": {"r2SCAN": -0.626, "PBEsol": -0.585, "RPBE": -0.541}, "r2SCAN": {"without_the_guest": {"neighbours_ang": "2 Rh at 2.518, 4 Rh at 2.580, 2 Rh at 2.621, 1 Al at 2.946, 2 Al at 2.979, 1 Al at 2.987, 1 Al at 3.003, 1 Al at 3.026", "bader_charge_e": 2.14}, "neighbours_ang": "2 Rh at 2.542, 2 Rh at 2.601, 2 Rh at 2.607, 2 Rh at 2.679, 1 Al at 2.985, 2 Al at 3.010, 2 Al at 3.034, 1 Al at 3.055", "move_off_the_site_ang": 0.03, "bader_charge_e": 1.48, "segregation_on_the_coarser_mesh_eV": -0.636}}, {"height_ang": 5.31, "segregation_energy_eV": {"r2SCAN": -0.196}, "r2SCAN": {"without_the_guest": {"neighbours_ang": "2 Rh at 2.539, 4 Rh at 2.580, 2 Rh at 2.595, 3 Al at 2.979, 2 Al at 2.986, 1 Al at 3.003", "bader_charge_e": 2.15}, "neighbours_ang": "2 Rh at 2.566, 4 Rh at 2.604, 2 Rh at 2.636, 2 Al at 3.010, 2 Al at 3.022, 2 Al at 3.031", "move_off_the_site_ang": 0.01, "bader_charge_e": 1.47, "segregation_on_the_coarser_mesh_eV": -0.217}}, {"height_ang": 9.53, "segregation_energy_eV": {"r2SCAN": -0.005}, "r2SCAN": {"without_the_guest": {"neighbours_ang": "2 Rh at 2.570, 6 Rh at 2.580, 5 Al at 2.979, 1 Al at 2.984", "bader_charge_e": 2.15}, "neighbours_ang": "6 Rh at 2.605, 2 Rh at 2.615, 2 Al at 3.010, 4 Al at 3.020", "move_off_the_site_ang": 0.0, "bader_charge_e": 1.45, "segregation_on_the_coarser_mesh_eV": -0.012}}, {"height_ang": 11.64, "role": "the reference", "stands_at_eV": 0.0, "r2SCAN": {"without_the_guest": {"neighbours_ang": "8 Rh at 2.579, 6 Al at 2.979", "bader_charge_e": 2.15}, "neighbours_ang": "8 Rh at 2.608, 2 Al at 3.009, 4 Al at 3.019", "move_off_the_site_ang": 0.0, "bader_charge_e": 1.45}}], "relaxation_volume_at_the_reference_from_the_cell's_pressure_r2SCAN_ang3": 7.6, "clean_fault_r2SCAN": {"energy_mJ_per_m2": 744, "expansion_along_the_normal_ang": 0.2, "volume_for_each_site_ang3": 13.33}, "perfect_crystal_r2SCAN": {"space_group": "Pm-3m (221)", "unstrained_cell_to_which_the_indices_refer": {"a_ang": 2.979, "b_ang": 2.979, "c_ang": 2.979, "alpha": 90.0, "beta": 90.0, "gamma": 90.0}, "bulk_modulus_at_fixed_shape_and_sites_GPa": 213}, "structures_r2SCAN": {"about": "The atoms are those nearest the guest, in Å from it, with z along the fault's normal.", "cell_ang": [[0.0, 8.425, 0.0], [-8.936, 0.0, 0.0], [-1.489, 0.828, 23.366]], "at_a_height_of_1.07_ang": ["Nb 0.000 0.000 0.000", "Rh 0.007 1.152 -2.257", "Rh -1.497 -2.076 0.146", "Rh 1.501 -2.074 0.142", "Rh -1.494 2.165 0.137", "Rh 1.501 2.166 0.137", "Rh -1.494 -0.012 2.249", "Rh 1.503 -0.013 2.247", "Al -1.536 -0.965 -2.235", "Al 1.543 -0.963 -2.236", "Al -3.001 0.035 0.045", "Al 3.008 0.036 0.044", "Al 0.004 2.104 2.191", "Al 0.004 -2.137 2.201", "Rh 0.005 -3.051 -2.258", "Rh -2.967 1.153 -2.258", "Rh 2.979 1.155 -2.259", "Al 0.005 -4.179 0.047", "Al -1.494 3.288 -2.188", "Al 1.501 3.288 -2.187", "Al -2.985 2.095 2.184", "Al 2.994 2.095 2.184", "Al -2.984 -2.123 2.187", "Al 2.991 -2.123 2.185", "Al 0.004 -0.025 4.307", "Rh 0.004 -0.871 -4.368", "Al -1.498 1.224 -4.306", "Al 1.507 1.224 -4.307"], "at_the_reference": ["Nb 0.000 0.000 0.000", "Rh 1.507 -2.126 -0.002", "Rh 1.507 2.126 -0.002", "Rh -1.507 -2.126 0.002", "Rh -1.507 2.126 0.002", "Rh -1.505 0.000 2.133", "Rh 1.505 0.000 -2.133", "Rh 1.506 0.001 2.132", "Rh -1.506 -0.001 -2.132", "Al 3.009 0.000 0.000", "Al -3.009 0.000 0.000", "Al 0.001 -2.130 2.140", "Al 0.000 -2.130 -2.139", "Al 0.000 2.130 2.139", "Al -0.001 2.130 -2.140", "Al 0.000 4.213 0.000", "Al 2.985 -2.109 2.123", "Al 2.985 -2.110 -2.123", "Al 2.985 2.110 2.123", "Al 2.985 2.110 -2.123", "Al -2.985 -2.110 2.123", "Al -2.985 -2.110 -2.123", "Al -2.985 2.110 2.123", "Al -2.985 2.109 -2.123", "Al 0.000 -0.001 4.241", "Al 0.000 0.001 -4.241"]}, "run_times": ["r²SCAN relaxation of the perfect crystal, in the DFT code (2 atoms): 13 s on 8 vCPUs (AMD EPYC).", "a search of a boundary's structures on the learned potential PET-MAD (22 atoms): 45 s on 16 vCPUs (AMD EPYC).", "r²SCAN relaxation of a fault, with single points of it and of the perfect crystal, in the DFT code (22 atoms): 514 s on 16 vCPUs (AMD EPYC).", "a search of a guest's sites and forms on the learned potential PET-MAD (132 atoms): 48 s on 16 vCPUs (AMD EPYC).", "r²SCAN runs of the wide cell without a guest, in the DFT code, 2 runs (132 atoms): 329 to 521 s each on 16 vCPUs (AMD EPYC, Intel Xeon).", "r²SCAN relaxation and single point of a guest at one site, in the DFT code, 5 runs (132 atoms): 1,017 to 2,214 s each on 16 vCPUs (AMD EPYC, AMD EPYC 9755, Intel Xeon).", "PBEsol search for the perfect crystal's volume, in the DFT code (2 atoms): 5 s on 8 vCPUs (AMD EPYC).", "PBEsol single points on r²SCAN's structures, in the DFT code, 3 runs (132 atoms): 350 to 1,326 s each on 16 vCPUs (AMD EPYC, Intel Xeon).", "RPBE search for the perfect crystal's volume, in the DFT code (2 atoms): 7 s on 8 vCPUs (AMD EPYC).", "RPBE single points on r²SCAN's structures, in the DFT code, 3 runs (132 atoms): 484 to 1,762 s each on 16 vCPUs (AMD EPYC 9755, Intel Xeon, Intel Xeon 6975P-C)."]}